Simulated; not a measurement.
{"series": "Adsorption of MgCp2 on monoclinic ZrO₂(-111)", "what_changes": "how the surface is ended", "about": "These values are gathered from the members' own records, and the series may have further members that aren't given here. A pair of members is compared in the methods that have both. The methods disagree on it if two put it in opposite orders, each by more than any stated margin, and it's otherwise too close to tell if one is within that margin. Signs are counted likewise. A percentage is null where the mean size is within the margin. Agreement between methods doesn't show that they're right.", "quantities": [{"quantity": "adsorption energy, in eV", "methods_and_checks": ["Plane-wave PAW DFT, with one adsorbate in a periodic slab's cell. A learned potential proposed the poses, r²SCAN+rVV10 relaxed the best, and the other functionals took its lowest structure, which they relaxed again on metals and left as it was elsewhere, so another form may be lower in them. Each value is for the lowest structure found in which the adsorbate stays whole, counted from the clean slab and the free adsorbate, and is negative for binding. A member that reacted in every start, or in effect in its lowest structure, is missing. Reactions weren't searched for and no barrier was calculated, so a member with no remark on a lower product may be only metastable too. Members can also differ in their cell, as each one's coverage shows, and unlike surfaces in their slab's thickness and in how fully they're ended."], "members": [{"member": "bare monoclinic ZrO₂(-111)", "note": "0.8 per nm²; Mg bonded to the surface's O at 1.92 Å, with 7 Mg–C bonds much stretched; its class is unchecked against measurements; its own record has a doubt", "r²SCAN+rVV10": -2.5, "rev-vdW-DF2": -2.13, "RPBE-D3": -2.02, "HSE06-D3": -2.79, "ωB97M-V": -2.62}, {"member": "fluorinated monoclinic ZrO₂(-111), with 18.0 F per nm²", "note": "0.8 per nm²; C bonded to the surface's Zr at 2.43 Å, with 3 Mg–C bonds much stretched, with 3 Zr–F bonds of the slab opened; counted from a metastable form of the clean slab; its class is unchecked against measurements; its own record has a doubt", "r²SCAN+rVV10": -0.99, "rev-vdW-DF2": -0.74, "RPBE-D3": -0.59, "HSE06-D3": -1.2, "ωB97M-V": -0.99}, {"member": "hydroxylated monoclinic ZrO₂(-111), with 4.5 bridging OH per nm²", "note": "0.8 per nm²; Mg bonded to the surface's O at 2.00 Å, with 3 Mg–C bonds much stretched, with 1 Zr–O bond of the slab opened; its class is unchecked against measurements; its own record has a doubt", "r²SCAN+rVV10": -1.67, "rev-vdW-DF2": -1.39, "RPBE-D3": -1.54, "HSE06-D3": -2.02, "ωB97M-V": -1.74}], "agreement": {"margin": 0.05, "all methods": {"on_each_member's_sign": {"agree": 3, "disagree": 0}, "on_each_pair's_order": {"agree": 3, "disagree": 0}}, "rev-vdW-DF2 against r²SCAN+rVV10": {"on_each_member's_sign": {"agree": 3, "disagree": 0}, "on_each_pair's_order": {"agree": 3, "disagree": 0}, "mean_difference": 0.3, "mean_absolute_difference_as_percent_of_the_mean_size": 17.4, "mean_absolute_difference_in_changes_between_members_as_percent_of_their_mean_size": 7.9}, "RPBE-D3 against r²SCAN+rVV10": {"on_each_member's_sign": {"agree": 3, "disagree": 0}, "on_each_pair's_order": {"agree": 3, "disagree": 0}, "mean_difference": 0.337, "mean_absolute_difference_as_percent_of_the_mean_size": 19.6, "mean_absolute_difference_in_changes_between_members_as_percent_of_their_mean_size": 23.2}, "HSE06-D3 against r²SCAN+rVV10": {"on_each_member's_sign": {"agree": 3, "disagree": 0}, "on_each_pair's_order": {"agree": 3, "disagree": 0}, "mean_difference": -0.283, "mean_absolute_difference_as_percent_of_the_mean_size": 16.5, "mean_absolute_difference_in_changes_between_members_as_percent_of_their_mean_size": 9.3}, "ωB97M-V against r²SCAN+rVV10": {"on_each_member's_sign": {"agree": 3, "disagree": 0}, "on_each_pair's_order": {"agree": 3, "disagree": 0}, "mean_difference": -0.0633, "mean_absolute_difference_as_percent_of_the_mean_size": 3.7, "mean_absolute_difference_in_changes_between_members_as_percent_of_their_mean_size": 7.9}}}]}